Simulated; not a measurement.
{"series": "Guests in ordered TiAlN₂, between the sites", "what_changes": "the guest", "about": "These values are gathered from the members' own records, and the series may have further members that aren't given here. A pair of members is compared in the methods that have both. The methods disagree on it if two put it in opposite orders, each by more than any stated margin, and it's otherwise too close to tell if one is within that margin. Signs are counted likewise. A percentage is null where the mean size is within the margin. Agreement between methods doesn't show that they're right.", "quantities": [{"quantity": "the solution energy from the guest's element, in eV", "methods_and_checks": ["Calculated in the DFT code at 0 K, at r²SCAN's structures, which began from a learned potential's search. The other methods are single points. These solution energies haven't been checked against measurements."], "members": [{"member": "Li", "r²SCAN": 4.49, "PBEsol": 4.3, "RPBE": 4.29, "optB86b-vdW": 4.27}, {"member": "Be", "r²SCAN": 4.59, "PBEsol": 4.13, "RPBE": 4.09, "optB86b-vdW": 4.15}, {"member": "Na", "note": "In its lowest form the guest has taken a host atom's site, and pushed that atom out. A structure with a host atom further away lies about 0.6 eV lower, and isn't counted. Its own record lists a doubt.", "r²SCAN": 9.32, "PBEsol": 9.41, "RPBE": 8.98, "optB86b-vdW": 9.11}, {"member": "Mg", "note": "In its lowest form the guest has taken a host atom's site, and pushed that atom out. A structure with a host atom further away lies about 0.9 eV lower, and isn't counted. Its own record lists a doubt.", "r²SCAN": 8.56, "PBEsol": 8.46, "RPBE": 7.93, "optB86b-vdW": 8.18}, {"member": "Si", "note": "A structure with a host atom further away lies about 0.7 eV lower, and isn't counted. Its own record lists a doubt.", "r²SCAN": 9.53, "PBEsol": 8.89, "RPBE": 8.58, "optB86b-vdW": 8.91}, {"member": "V", "note": "In its lowest form the guest has taken a host atom's site, and pushed that atom out. A structure with a host atom further away lies about 0.1 eV lower, and isn't counted. Its own record lists a doubt.", "r²SCAN": 8.43, "PBEsol": 8.07, "RPBE": 7.77, "optB86b-vdW": 7.96}, {"member": "Cr", "r²SCAN": 8.82, "PBEsol": 8.16, "RPBE": 7.82, "optB86b-vdW": 8.05}, {"member": "Mn", "r²SCAN": 7.82, "PBEsol": 7.34, "RPBE": 6.97, "optB86b-vdW": 7.22}, {"member": "Fe", "r²SCAN": 7.4, "PBEsol": 6.59, "RPBE": 6.43, "optB86b-vdW": 6.54}, {"member": "Co", "r²SCAN": 6.43, "PBEsol": 5.96, "RPBE": 5.77, "optB86b-vdW": 5.91}, {"member": "Ni", "r²SCAN": 6.25, "PBEsol": 6.0, "RPBE": 5.79, "optB86b-vdW": 5.96}, {"member": "Cu", "r²SCAN": 7.88, "PBEsol": 7.56, "RPBE": 7.39, "optB86b-vdW": 7.58}, {"member": "Zn", "r²SCAN": 9.72, "PBEsol": 9.3, "RPBE": 9.14, "optB86b-vdW": 9.33}, {"member": "Ga", "note": "A structure with a host atom further away lies about 0.9 eV lower, and isn't counted. Its own record lists a doubt.", "r²SCAN": 11.2, "PBEsol": 10.68, "RPBE": 10.37, "optB86b-vdW": 10.67}, {"member": "Nb", "note": "In its lowest form the guest has taken a host atom's site, and pushed that atom out.", "r²SCAN": 8.98, "PBEsol": 8.35, "RPBE": 8.08, "optB86b-vdW": 8.3}, {"member": "Mo", "note": "In its lowest form the guest has taken a host atom's site, and pushed that atom out.", "r²SCAN": 9.95, "PBEsol": 9.35, "RPBE": 9.06, "optB86b-vdW": 9.28}, {"member": "Ru", "r²SCAN": 9.27, "PBEsol": 9.16, "RPBE": 8.47, "optB86b-vdW": 8.97}, {"member": "Rh", "r²SCAN": 8.34, "PBEsol": 8.27, "RPBE": 7.64, "optB86b-vdW": 8.11}, {"member": "Pd", "r²SCAN": 9.15, "PBEsol": 8.89, "RPBE": 8.4, "optB86b-vdW": 8.8}, {"member": "Ag", "r²SCAN": 12.06, "PBEsol": 11.56, "RPBE": 11.16, "optB86b-vdW": 11.5}, {"member": "Cd", "note": "In its lowest form the guest has taken a host atom's site, and pushed that atom out. A structure with a host atom further away lies about 0.1 eV lower, and isn't counted. Its own record lists a doubt.", "r²SCAN": 12.5, "PBEsol": 12.12, "RPBE": 11.69, "optB86b-vdW": 12.02}, {"member": "In", "note": "In its lowest form the guest has taken a host atom's site, and pushed that atom out.", "r²SCAN": 12.82, "PBEsol": 12.45, "RPBE": 12.05, "optB86b-vdW": 12.39}, {"member": "Sn", "note": "In its lowest form the guest has taken a host atom's site, and pushed that atom out. A structure with a host atom further away lies about 0.4 eV lower, and isn't counted. Its own record lists a doubt.", "r²SCAN": 14.62, "PBEsol": 14.0, "RPBE": 13.58, "optB86b-vdW": 14.0}, {"member": "Sb", "note": "In its lowest form the guest has taken a host atom's site, and pushed that atom out.", "r²SCAN": 14.63, "PBEsol": 13.89, "RPBE": 13.33, "optB86b-vdW": 13.86}, {"member": "Ta", "note": "In its lowest form the guest has taken a host atom's site, and pushed that atom out.", "r²SCAN": 9.04, "PBEsol": 8.35, "RPBE": 8.14, "optB86b-vdW": 8.32}, {"member": "W", "note": "In its lowest form the guest has taken a host atom's site, and pushed that atom out.", "r²SCAN": 10.84, "PBEsol": 10.07, "RPBE": 9.83, "optB86b-vdW": 10.02}, {"member": "Re", "r²SCAN": 11.31, "PBEsol": 11.02, "RPBE": 10.32, "optB86b-vdW": 10.82}, {"member": "Os", "r²SCAN": 10.55, "PBEsol": 10.41, "RPBE": 9.64, "optB86b-vdW": 10.18}, {"member": "Ir", "r²SCAN": 9.4, "PBEsol": 9.39, "RPBE": 8.59, "optB86b-vdW": 9.16}, {"member": "Pt", "r²SCAN": 9.55, "PBEsol": 9.42, "RPBE": 8.73, "optB86b-vdW": 9.26}, {"member": "Au", "r²SCAN": 12.13, "PBEsol": 11.69, "RPBE": 11.13, "optB86b-vdW": 11.61}], "agreement": {"margin": 0.05, "PBEsol against r²SCAN": {"on_each_member's_sign": {"agree": 31, "disagree": 0}, "on_each_pair's_order": {"agree": 439, "disagree": 15, "too_close_to_tell": 11}, "mean_difference": -0.398, "mean_absolute_difference_as_percent_of_the_mean_size": 4.2, "mean_absolute_difference_in_changes_between_members_as_percent_of_their_mean_size": 10.2}, "RPBE against r²SCAN": {"on_each_member's_sign": {"agree": 31, "disagree": 0}, "on_each_pair's_order": {"agree": 451, "disagree": 6, "too_close_to_tell": 8}, "mean_difference": -0.788, "mean_absolute_difference_as_percent_of_the_mean_size": 8.3, "mean_absolute_difference_in_changes_between_members_as_percent_of_their_mean_size": 9.3}, "optB86b-vdW against r²SCAN": {"on_each_member's_sign": {"agree": 31, "disagree": 0}, "on_each_pair's_order": {"agree": 449, "disagree": 8, "too_close_to_tell": 8}, "mean_difference": -0.488, "mean_absolute_difference_as_percent_of_the_mean_size": 5.1, "mean_absolute_difference_in_changes_between_members_as_percent_of_their_mean_size": 8.0}}}, {"quantity": "the migration barrier as an interstitial, along the easiest direction, in eV", "methods_and_checks": ["Calculated in the DFT code at 0 K, at r²SCAN's structures, which began from a learned potential's search. The other methods are single points. Interstitials' barriers in compounds haven't been checked against measurements."], "members": [{"member": "Li", "r²SCAN": 0.9, "PBEsol": 0.93, "RPBE": 0.77, "optB86b-vdW": 0.86}, {"member": "Be", "r²SCAN": 1.49, "PBEsol": 1.5, "RPBE": 1.35, "optB86b-vdW": 1.41}, {"member": "Na", "note": "In its lowest form the guest has taken a host atom's site, and pushed that atom out. A structure with a host atom further away lies about 0.6 eV lower, and isn't counted. Its own record lists a doubt.", "r²SCAN": 1.26, "PBEsol": 1.12, "RPBE": 1.27, "optB86b-vdW": 1.19}, {"member": "Mg", "note": "In its lowest form the guest has taken a host atom's site, and pushed that atom out. A structure with a host atom further away lies about 0.9 eV lower, and isn't counted. Its own record lists a doubt.", "r²SCAN": 1.55, "PBEsol": 1.38, "RPBE": 1.53, "optB86b-vdW": 1.43}, {"member": "Si", "note": "A structure with a host atom further away lies about 0.7 eV lower, and isn't counted. Its own record lists a doubt.", "r²SCAN": 1.38, "PBEsol": 1.27, "RPBE": 1.2, "optB86b-vdW": 1.28}, {"member": "V", "note": "In its lowest form the guest has taken a host atom's site, and pushed that atom out. A structure with a host atom further away lies about 0.1 eV lower, and isn't counted. Its own record lists a doubt.", "r²SCAN": 0.8, "PBEsol": 0.79, "RPBE": 0.66, "optB86b-vdW": 0.75}, {"member": "Cr", "r²SCAN": 0.43, "PBEsol": 0.39, "RPBE": 0.52, "optB86b-vdW": 0.43}, {"member": "Mn", "r²SCAN": 0.82, "PBEsol": 0.66, "RPBE": 0.83, "optB86b-vdW": 0.72}, {"member": "Fe", "r²SCAN": 0.92, "PBEsol": 0.89, "RPBE": 0.89, "optB86b-vdW": 0.89}, {"member": "Co", "r²SCAN": 1.18, "PBEsol": 1.15, "RPBE": 1.12, "optB86b-vdW": 1.14}, {"member": "Ni", "r²SCAN": 1.26, "PBEsol": 1.25, "RPBE": 1.18, "optB86b-vdW": 1.23}, {"member": "Cu", "r²SCAN": 1.01, "PBEsol": 0.99, "RPBE": 0.94, "optB86b-vdW": 0.95}, {"member": "Zn", "r²SCAN": 0.71, "PBEsol": 0.69, "RPBE": 0.65, "optB86b-vdW": 0.65}, {"member": "Ga", "note": "A structure with a host atom further away lies about 0.9 eV lower, and isn't counted. Its own record lists a doubt.", "r²SCAN": 0.81, "PBEsol": 0.69, "RPBE": 0.78, "optB86b-vdW": 0.75}, {"member": "Nb", "note": "In its lowest form the guest has taken a host atom's site, and pushed that atom out. Its own record lists a doubt.", "r²SCAN": 3.25, "PBEsol": 3.23, "RPBE": 2.98, "optB86b-vdW": 3.19}, {"member": "Mo", "note": "In its lowest form the guest has taken a host atom's site, and pushed that atom out. Its own record lists a doubt.", "r²SCAN": 2.0, "PBEsol": 2.17, "RPBE": 1.72, "optB86b-vdW": 2.03}, {"member": "Ru", "r²SCAN": 1.56, "PBEsol": 1.49, "RPBE": 1.48, "optB86b-vdW": 1.53}, {"member": "Rh", "r²SCAN": 1.82, "PBEsol": 1.73, "RPBE": 1.7, "optB86b-vdW": 1.76}, {"member": "Pd", "r²SCAN": 1.74, "PBEsol": 1.67, "RPBE": 1.62, "optB86b-vdW": 1.69}, {"member": "Ag", "r²SCAN": 1.38, "PBEsol": 1.31, "RPBE": 1.3, "optB86b-vdW": 1.33}, {"member": "Cd", "note": "In its lowest form the guest has taken a host atom's site, and pushed that atom out. A structure with a host atom further away lies about 0.1 eV lower, and isn't counted. Its own record lists a doubt.", "r²SCAN": 2.0, "PBEsol": 2.09, "RPBE": 1.83, "optB86b-vdW": 2.02}, {"member": "In", "note": "In its lowest form the guest has taken a host atom's site, and pushed that atom out.", "r²SCAN": 3.16, "PBEsol": 2.87, "RPBE": 2.79, "optB86b-vdW": 2.87}, {"member": "Sn", "note": "In its lowest form the guest has taken a host atom's site, and pushed that atom out. A structure with a host atom further away lies about 0.4 eV lower, and isn't counted. Its own record lists a doubt.", "r²SCAN": 1.83, "PBEsol": 1.81, "RPBE": 1.45, "optB86b-vdW": 1.63}, {"member": "Sb", "note": "In its lowest form the guest has taken a host atom's site, and pushed that atom out.", "r²SCAN": 2.63, "PBEsol": 2.61, "RPBE": 2.36, "optB86b-vdW": 2.5}, {"member": "Ta", "note": "In its lowest form the guest has taken a host atom's site, and pushed that atom out. Its own record lists a doubt.", "r²SCAN": 3.64, "PBEsol": 3.68, "RPBE": 3.38, "optB86b-vdW": 3.6}, {"member": "W", "note": "In its lowest form the guest has taken a host atom's site, and pushed that atom out.", "r²SCAN": 1.99, "PBEsol": 2.3, "RPBE": 1.79, "optB86b-vdW": 2.11}, {"member": "Re", "r²SCAN": 1.72, "PBEsol": 1.43, "RPBE": 1.65, "optB86b-vdW": 1.55}, {"member": "Os", "r²SCAN": 1.98, "PBEsol": 1.88, "RPBE": 1.85, "optB86b-vdW": 1.91}, {"member": "Ir", "r²SCAN": 2.15, "PBEsol": 2.0, "RPBE": 1.98, "optB86b-vdW": 2.04}, {"member": "Pt", "r²SCAN": 2.13, "PBEsol": 2.0, "RPBE": 1.95, "optB86b-vdW": 2.03}, {"member": "Au", "r²SCAN": 1.79, "PBEsol": 1.71, "RPBE": 1.65, "optB86b-vdW": 1.73}], "agreement": {"margin": 0.05, "PBEsol against r²SCAN": {"on_each_member's_sign": {"agree": 31, "disagree": 0}, "on_each_pair's_order": {"agree": 431, "disagree": 9, "too_close_to_tell": 25}, "mean_difference": -0.0519, "mean_absolute_difference_as_percent_of_the_mean_size": 5.7, "mean_absolute_difference_in_changes_between_members_as_percent_of_their_mean_size": 14.5}, "RPBE against r²SCAN": {"on_each_member's_sign": {"agree": 31, "disagree": 0}, "on_each_pair's_order": {"agree": 431, "disagree": 5, "too_close_to_tell": 29}, "mean_difference": -0.133, "mean_absolute_difference_as_percent_of_the_mean_size": 8.5, "mean_absolute_difference_in_changes_between_members_as_percent_of_their_mean_size": 14.5}, "optB86b-vdW against r²SCAN": {"on_each_member's_sign": {"agree": 31, "disagree": 0}, "on_each_pair's_order": {"agree": 435, "disagree": 3, "too_close_to_tell": 27}, "mean_difference": -0.0674, "mean_absolute_difference_as_percent_of_the_mean_size": 4.7, "mean_absolute_difference_in_changes_between_members_as_percent_of_their_mean_size": 8.7}}}]}